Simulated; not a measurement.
{"property": "nucleation of a metal on a surface: a small cluster, flat against heaped", "metal": "Ni", "atoms": 5, "substrate": "bare wurtzite ZnO(10-10)", "series": ["Ni clusters on bare wurtzite ZnO(10-10), by the number of atoms", "Clusters of 5 atoms on bare wurtzite ZnO(10-10), by the metal", "Clusters of 5 Ni atoms, by the substrate"], "slab": "The slab was cut from the bulk crystal, with 4 bilayers, of which the lowest 2 are held. Its back is bare and relaxed. Its cell has 128 atoms.", "method": "Plane-wave PAW DFT, with a dipole correction, a 2×2 k-mesh shifted off Γ and 0.03 eV of Gaussian smearing, from which the energies are extrapolated to none. r²SCAN+rVV10 (cutoff 570 eV) chose the structures. PBEsol (510 eV) and rev-vdW-DF2 (510 eV) relaxed those again wherever they give a value, with no wider search. All are on r²SCAN+rVV10's lattice. In the DFT code each final energy had a search for lower electronic states with collinear spins, which doesn't try every magnetic order. There is no spin–orbit, zero-point or thermal term, and no vibrations were calculated. The free atom is in each method's lowest state, which needn't be the real atom's.", "search": "The learned potentials PET-MAD-S v1.6.0 and PET-OMat-S v1.0.0 (with D3) and a third one relaxed 470 random, grown and altered starts, and any that split or came within 4.3 Å of its periodic image was dropped. r²SCAN+rVV10 at 450 eV on a 1×1 k-mesh shifted off Γ began to relax 26 of their low structures, and went on with 7, of which 2 had the full settings. A potential also chose some of the relaxations' steps, but every structure here ends on DFT's own forces (at most 0.06 eV/Å, or 0.08 in the other relaxed methods).", "definitions": "A cluster is heaped if an atom sits on top of others, or stands over 1.2 Å above one and clearly further from the slab, so an upright one counts. Any other is called flat, and can be tilted, puckered or even three-dimensional. Either may be a saddle. One under which a bond of the slab has parted counts apart, as reacted. Reactions, alloying and defects weren't searched for. But for their difference, the energies are of the lower of flat and heaped, and a positive binding is a gain.", "known_errors": "This method missed our own marks against measurements. In r²SCAN+rVV10, dimers' binding on metals had a median error of 47% (0.09 eV; always guessing the measured median gives 34%), too strong in 6 of 14, with the right sign in 10 of 11 changes over 0.1 eV. Lone atoms' binding, nearly all on metals, had a median error of 26% (0.53 eV; always guessing the measured median gives 15%), too strong in 21 of 26, with the right sign in 48 of 62 changes over 0.1 eV. Whether the flat cluster of six is the lower gave the observed wetting in 50 of 59 pairs, and wrongly said 'wets' in 9 and 'does not wet' in 0, while guessing that metals alone are wetted gets 50. No nitride, silica or passivated face was among these. A search of twice the effort from another seed, on 25 random pairs of this sort, ended over 0.1 eV lower for 8 of 129 structures and as much higher for 1 (by at most 1.2 eV, or 11% of that one's binding against free atoms). It found 6 forms that the first hadn't, and missed 3. With a denser mesh (and a metal one layer thicker) or a wider sheet, the binding per atom of 12 clusters of four against free atoms moved by at most 0.09 eV (2%). Heaped less flat moved by at most 0.11 eV (10% of its mean size), but for one case whose new search missed the lowest heap, by 2.0 eV.", "doubts": ["Some of these results are doubtful; see the notes after them."], "energies_eV": {"heaped less flat, for the whole cluster (positive if flat is lower)": {"r²SCAN+rVV10": 0.28, "PBEsol": -0.46, "rev-vdW-DF2": -0.3}, "binding per atom, against lone adatoms": {"r²SCAN+rVV10": 0.85, "PBEsol": 1.02, "rev-vdW-DF2": 0.93}, "binding of the last atom, against a lone adatom": {"r²SCAN+rVV10": 1.43, "PBEsol": 1.65, "rev-vdW-DF2": 1.46}, "energy per atom over the bulk metal": {"r²SCAN+rVV10": 1.44, "PBEsol": 1.59, "rev-vdW-DF2": 1.42}, "binding per atom, against free atoms": {"r²SCAN+rVV10": 3.41, "PBEsol": 3.87, "rev-vdW-DF2": 3.46}, "binding against two clusters, of 3 and 2 atoms": {"r²SCAN+rVV10": 1.23, "PBEsol": 1.67, "rev-vdW-DF2": 1.23}}, "agreement_on_the_sign": {"heaped less flat, for the whole cluster (positive if flat is lower)": "the methods disagree", "binding per atom, against lone adatoms": "all 3 methods agree"}, "structures_in_r²SCAN+rVV10": {"surface_cell_ang": [[12.9, 0.0], [0.0, 10.39]], "flat": {"shape": "planar", "raised_atoms": 0, "distances_between_neighbours_ang": [2.25, 2.33, 2.33, 2.33, 2.36, 2.36], "each_atom's_nearest_in_the_slab_ang": ["O 1.87", "Zn 2.41, Zn 2.41", "O 1.91", "O 1.87", "O 1.91"], "heights_over_the_clean_slab's_highest_atom_but_H_ang": [1.76, 2.02, 1.53, 1.76, 1.53], "largest_move_of_a_slab_atom_but_H_ang": 0.59, "bader_charge_e": 0.81, "atoms'_Hirshfeld_moments_muB": [-1.2, -0.3, 1.2, -1.2, 1.2], "moment_of_the_cell_muB": 0.0, "highest_filled_and_lowest_empty_level_on_the_mesh_from_the_vacuum_eV": [-4.23, -4.14], "binding_within_the_cluster_lifted_off_and_frozen_eV": 9.12, "binding_of_that_frozen_cluster_to_the_slab_eV": 7.93, "distance_to_its_periodic_image_ang": 6.4, "atoms_from_its_middle_ang": ["Ni -1.12 2.01 0.04", "Ni 0.00 -0.01 0.30", "Ni 1.16 -2.00 -0.19", "Ni 1.12 2.01 0.04", "Ni -1.16 -2.00 -0.19"], "nearest_slab_atoms_ang": ["O 1.65 2.13 -1.75", "O -1.65 2.13 -1.75", "O 1.61 -3.08 -1.70", "O -1.61 -3.08 -1.70", "Zn -1.54 0.06 -1.55", "Zn 1.54 0.06 -1.55", "Zn 0.00 -2.33 -2.66", "Zn 0.00 2.66 -2.63", "O 0.00 -0.41 -2.80", "Zn 3.26 -2.38 -2.56", "Zn -3.26 -2.38 -2.56"]}, "heaped": {"shape": "three-dimensional", "raised_atoms": 1, "distances_between_neighbours_ang": [2.28, 2.28, 2.29, 2.29, 2.31, 2.36, 2.4, 2.4], "each_atom's_nearest_in_the_slab_ang": ["O 1.98", "O 1.98", "Zn 3.93", "O 1.98", "O 1.98"], "heights_over_the_clean_slab's_highest_atom_but_H_ang": [1.47, 1.72, 3.14, 1.47, 1.73], "largest_move_of_a_slab_atom_but_H_ang": 0.31, "bader_charge_e": 0.9, "atoms'_Hirshfeld_moments_muB": [1.0, 1.1, 0.9, 1.0, 1.1], "moment_of_the_cell_muB": 6.0, "highest_filled_and_lowest_empty_level_on_the_mesh_from_the_vacuum_eV": [-3.9, -3.82], "binding_within_the_cluster_lifted_off_and_frozen_eV": 10.81, "binding_of_that_frozen_cluster_to_the_slab_eV": 5.97, "distance_to_its_periodic_image_ang": 8.0, "atoms_from_its_middle_ang": ["Ni -1.18 -1.15 -0.44", "Ni 1.15 1.23 -0.18", "Ni 0.00 -0.15 1.24", "Ni 1.18 -1.16 -0.43", "Ni -1.16 1.23 -0.18"], "nearest_slab_atoms_ang": ["O -1.60 -2.58 -1.75", "O 1.60 -2.58 -1.75", "O 1.58 2.36 -1.75", "O -1.58 2.36 -1.76", "Zn 1.63 0.42 -2.30", "Zn -1.62 0.43 -2.30", "Zn 0.00 -2.05 -2.84", "O 0.00 -0.13 -3.17", "Zn -3.29 -2.10 -2.74", "Zn 3.30 -2.10 -2.74", "Zn 0.00 3.06 -2.67"]}}, "lone_adatom": {"binding_against_the_free_atom_eV": {"r²SCAN+rVV10": 2.56, "PBEsol": 2.85, "rev-vdW-DF2": 2.53}, "in_r²SCAN+rVV10": {"each_atom's_nearest_in_the_slab_ang": ["O 1.96, O 1.96"], "heights_over_the_clean_slab's_highest_atom_but_H_ang": [1.25], "largest_move_of_a_slab_atom_but_H_ang": 0.29, "bader_charge_e": 0.45, "atoms'_Hirshfeld_moments_muB": [1.4], "moment_of_the_cell_muB": 2.0, "highest_filled_and_lowest_empty_level_on_the_mesh_from_the_vacuum_eV": [-4.47, -4.05]}}, "free_atom's_unpaired_electrons": {"r²SCAN+rVV10": 2.0, "PBEsol": 2.0, "rev-vdW-DF2": 2.0, "HSE06+D3(BJ)": 2.0}, "bulk_metal_cohesive_energy_eV": {"r²SCAN+rVV10": 4.85, "PBEsol": 5.46, "rev-vdW-DF2": 4.88}, "clean_slab_in_r²SCAN+rVV10": {"band_edges_from_the_vacuum_on_a_2x2_mesh_through_Gamma_eV": [-5.91, -4.65]}, "other_runs": "Those of the lone adatom, the clean slab and the other references are in this pair's record of two atoms, and each smaller cluster's in its own.", "notes_on_the_results": {"doubts": ["The lone adatom is only metastable. A separate search found one that stretches or opens a bond of the surface, and is more strongly bound by 0.30 eV in r²SCAN+rVV10 (11% of its binding).", "With 3 Ni a reacted structure lies lower in r²SCAN+rVV10, so the intact ones that the energies use are only metastable.", "The program questioned the state or energy of the lone adatom in HSE06+D3(BJ) (dispersion_reference_change), the flat cluster of 4 in r²SCAN+rVV10 (unconfirmed_state), the flat cluster of 4 in HSE06+D3(BJ) (dispersion_reference_change) and the free atom in rev-vdW-DF2 (unconfirmed_state)."]}, "run_times": ["relaxations with a learned potential, and not DFT, 5 runs (133 atoms): 1 to 22 s each on one shared H100.", "search for a cluster's structures on the learned potential PET-MAD-S v1.6.0 (133 atoms): 427 s on 8 vCPUs (Intel Xeon).", "search for a cluster's structures on the learned potential PET-OMat-S v1.0.0 (133 atoms): 799 s on 8 vCPUs (AMD EPYC).", "r²SCAN+rVV10 points of a first look at a cluster, in the DFT code, 14 runs (133 atoms): 169 to 898 s each on 8 vCPUs (AMD EPYC, AMD EPYC 9755, Intel Xeon).", "r²SCAN+rVV10 points of a first look at a cluster (first steps chosen on PET-MAD-S v1.6.0, corrected to them), in the DFT code, 6 runs (133 atoms): 195 to 474 s each on 8 vCPUs (AMD EPYC, AMD EPYC 9755).", "r²SCAN+rVV10 points of a first look at a cluster (first steps chosen on PET-OMat-S v1.0.0, corrected to them), in the DFT code, 6 runs (133 atoms): 236 to 366 s each on 8 vCPUs (AMD EPYC, AMD EPYC 9755).", "r²SCAN+rVV10 points that relax a cluster, in the DFT code, 4 runs (133 atoms): 106 to 409 s each on 8 vCPUs (AMD EPYC, Intel Xeon).", "r²SCAN+rVV10 points that relax a cluster (first steps chosen on PET-OMat-S v1.0.0, corrected to them), in the DFT code, 2 runs (133 atoms): 497 to 870 s each on 8 vCPUs (AMD EPYC, Intel Xeon).", "r²SCAN+rVV10 points that relax a cluster (first steps chosen on PET-MAD-S v1.6.0, corrected to them), in the DFT code (133 atoms): 318 s on 8 vCPUs (Intel Xeon).", "r²SCAN+rVV10 points that relax a cluster, with the search for lower states (first steps chosen on PET-OMat-S v1.0.0, corrected to them), in the DFT code, 2 runs (133 atoms): 1,533 to 4,578 s each on 16 vCPUs (AMD EPYC).", "PBEsol points that relax a cluster, with the search for lower states (first steps chosen on PET-OMat-S v1.0.0, corrected to them), in the DFT code, 2 runs (133 atoms): 1,373 to 1,940 s each on 16 vCPUs (AMD EPYC, Intel Xeon).", "rev-vdW-DF2 points that relax a cluster, with the search for lower states (first steps chosen on PET-OMat-S v1.0.0, corrected to them), in the DFT code, 2 runs (133 atoms): 1,494 to 1,877 s each on 16 vCPUs (AMD EPYC, Intel Xeon).", "r²SCAN+rVV10 single points of a cluster lifted off its slab, with the search for lower states, in the DFT code, 2 runs (5 atoms): 139 to 1,198 s each on 8 vCPUs (AMD EPYC, Intel Xeon)."]}